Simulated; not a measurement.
{"material": "Pnnm FeP₂(101) on I4₁/a BaMoO₄(001)", "family": "junctions of semiconductors and insulators", "design": {"substrate": "BaMoO4", "film": "FeP2", "fit": 1}, "method": "One abrupt interface between two stoichiometric slabs in vacuum, at 0 K, with the film strained to the substrate. Indices are on the axes of each space group's standard setting. Each crystal was relaxed beforehand in r²SCAN+rVV10 in VASP. The learned potential PET-MAD ranked its faces and endings, and with D3 chose the arrangement, and but for magnetic metals and some other magnets set the film's thinning and inner displacements and each slab's far face, which DFT holds as they are. r²SCAN+rVV10 in our DFT code (PAW, 480 eV, dipole correction) relaxed up to 6 Å on each side of the interface, and the same atoms of each slab alone, for up to three pairs of endings. The values are those of the pair with the highest work of separation less the cost of its two cuts, which is the potential's less what the bare slabs gain in DFT. Band edges are those of the unstrained bulk crystals in HSE06, plus any spin–orbit shift from r²SCAN in VASP, lined up by the atoms' potentials in each slab's middle, and followed to the interface along any field there.", "check_against_measurements": {"summary": "The valence offsets were compared with published measurements on 103 pairs, whatever face was measured, and the conduction offsets on 40, many of them derived from measured gaps. They were 0.91 and 0.93 eV off (root mean square). Half of the valence offsets were within 0.38 eV, but 19 missed by over 1 eV, and the worst by 3.9 eV. Sorted afterwards, those with a face that is said to be made neutral by a partly filled plane, or with a warning of a field, did no better than predicting no change, and those with a gap of over 6 eV were about 1.2 eV off. The work and the dipole are unchecked. About a fifth of the library was added after this comparison: most of its magnets, ordered alloys and semimetals, every crystal of over 24 atoms, and those with Pr, Nd or a noble gas.", "properties": {"valence offset": {"bar": "missed, with a mean error in a change of 0.92 eV, against a bar of 0.35 and 1.76 for predicting no change", "least_change_taken_as_resolved": "0.95 eV"}, "conduction offset": {"bar": "missed, with a mean error in a change of 0.70 eV, against a bar of 0.35 and 1.42 for predicting no change", "least_change_taken_as_resolved": "0.95 eV"}}}, "known_limit": "Our DFT code often warns that a k-mesh, which is shifted off Γ, lacks the crystal's symmetry. For 107 bulk crystals with that warning, the HSE06 gaps were within 0.1 eV of VASP's. Its effect on the slabs is untested.", "warnings": ["Nothing tests how far the two crystals would react in time, or whether this interface could be grown. Other faces, endings or oxygen contents can give very different values."], "caution": "Some of these results are doubtful; see the notes after them.", "substrate": {"formula": "BaMoO4", "space_group": "I4_1/a", "lattice_lengths_A": [5.588, 5.588, 12.626], "face": "(001)", "cells_in_the_ending": 1, "outer_planes_before_relaxing": "O₂, BaMo at 1.0 Å, O₂ at 2.0 Å", "on_the_relaxed_bare_face": "each element's outermost atom lies at a depth of 0.0 Å for O, 0.9 Å for Ba and 1.0 Å for Mo", "hse06_gap_eV": 5.52, "r2scan_rvv10_gap_without_spin_orbit_coupling_eV": 4.45, "spin_orbit_coupling_included": true, "bare_ionisation_energy_eV": 7.99, "bare_electron_affinity_eV": 2.47}, "film": {"formula": "FeP2", "space_group": "Pnnm", "lattice_lengths_A": [4.918, 5.621, 2.711], "face": "(101)", "cells_in_the_ending": 1, "outer_planes_before_relaxing": "P₂, Fe₂ at 0.4 Å, P₂ at 0.8 Å, P₂ at 2.4 Å", "on_the_relaxed_bare_face": "each element's outermost atom lies at a depth of 0.0 Å for P and 0.3 Å for Fe", "note": "The lattice lengths are the unstrained crystal's, and the bare levels the strained film's.", "hse06_gap_eV": 1.61, "r2scan_rvv10_gap_without_spin_orbit_coupling_eV": 0.68, "spin_orbit_coupling_included": false, "bare_ionisation_energy_eV": 5.74, "bare_electron_affinity_eV": 4.13}, "fit": "1 cell of FeP₂(101) on 1 of BaMoO₄(001), with [10-1] along [100], in 31.2 Å² and 96 atoms; the film is strained by −0.5% and −0.6% in the plane and +0.4% along its normal", "values": {"valence_offset_eV": 3.14, "conduction_offset_eV": -0.77, "work_of_separation_J_per_m2": 0.75, "shortest_distance_across_A": 2.06, "interface_dipole_eV": 0.89, "alignment": "straddling (type I), with the lower conduction edge in FeP₂ and the higher valence edge in FeP₂"}, "standard_errors": {}, "definitions": {"valence_offset_eV": "The film's valence edge less the substrate's.", "conduction_offset_eV": "The film's conduction edge less the substrate's.", "work_of_separation_J_per_m2": "The energy to part the interface into two relaxed slabs, with the film still strained.", "shortest_distance_across_A": "The shortest distance between an atom of the substrate and one of the film.", "interface_dipole_eV": "How far joining raises the film's levels against the substrate's, from where a common vacuum level puts them."}, "search": ["the learned potential PET-MAD, with D3's dispersion, relaxed 32 placings, and has a work of separation of 0.94 J/m² for this one", "BaMoO₄ ends, before relaxing and in one cell of its face, in O₂, BaMo at 1.0 Å, O₂ at 2.0 Å", "FeP₂ ends, before relaxing and in one cell of its face, in P₂, Fe₂ at 0.4 Å, P₂ at 0.8 Å, P₂ at 2.4 Å"], "other_endings": [], "bonding": "shortest distance across 2.06 Å (Fe–O, the film's atom first); contacts within 1.17 times their covalent radii and 0.7 Å of both atoms' shortest: Fe–O 6.4 per nm² at 2.06–2.20 Å, P–Ba 6.4 per nm² at 3.19–3.22 Å", "structure": {"cell_A": [[5.588, 0.0, 0.0], [0.0, 5.588, 0.0], [0.0, 0.0, 56.0]], "symbols": "O O Ba Mo O O O O Ba Mo O O O O Ba Mo O O O O Ba Mo O O O O Ba Mo O O O O Ba Mo O O P P Fe Fe P P P P Fe Fe P P P P Fe Fe P P P P Fe Fe P P P P Fe Fe P P P P Fe Fe P P P P Fe Fe P P P P Fe Fe P P P P Fe Fe P P P P Fe Fe P P", "substrate_atoms": 36, "positions_from_the_learned_potential_A": [[1.22, 3.56, 7.32], [4.35, 2.03, 7.32], [2.79, 5.59, 8.26], [5.58, 2.79, 8.31], [4.81, 4.1, 9.26], [0.78, 1.48, 9.25], [3.49, 1.49, 10.42], [2.09, 4.09, 10.42], [5.59, 0.0, 11.4], [2.79, 2.79, 11.4], [1.5, 2.1, 12.39], [4.09, 3.49, 12.39], [4.09, 0.69, 13.57], [1.5, 4.9, 13.57], [0.0, 2.79, 14.56], [2.79, 0.0, 14.56], [2.1, 1.3, 15.55], [3.49, 4.29, 15.55], [0.69, 4.29, 16.72], [4.9, 1.3, 16.72], [2.79, 2.79, 17.71], [0.0, 0.0, 17.71], [4.29, 4.9, 18.71], [1.3, 0.69, 18.71], [1.3, 3.49, 19.88], [4.29, 2.1, 19.88], [2.78, 5.59, 20.83], [5.58, 2.8, 20.86], [4.89, 4.11, 21.84], [0.73, 1.53, 21.86], [3.56, 1.56, 22.98], [2.09, 4.12, 23.16], [5.56, 0.04, 23.95], [2.84, 2.78, 24.05], [1.64, 1.93, 25.07], [4.13, 3.47, 25.06], [4.8, 2.03, 48.68], [2.0, 3.28, 48.68], [4.0, 4.0, 48.33], [1.21, 1.31, 48.33], [3.25, 0.5, 48.19], [0.45, 4.81, 48.19], [0.5, 1.97, 46.43], [3.29, 3.33, 46.43], [5.36, 4.06, 46.02], [2.57, 1.25, 46.02], [4.6, 0.51, 45.63], [1.81, 4.79, 45.63], [1.81, 1.98, 44.07], [4.59, 3.32, 44.08], [1.07, 4.05, 43.67], [3.86, 1.26, 43.67], [0.34, 0.52, 43.26], [3.13, 4.78, 43.26], [3.11, 1.98, 41.69], [0.31, 3.32, 41.69], [2.37, 4.05, 41.28], [5.17, 1.26, 41.28], [1.64, 0.52, 40.87], [4.44, 4.78, 40.87], [4.41, 1.98, 39.31], [1.61, 3.32, 39.31], [3.67, 4.05, 38.9], [0.88, 1.26, 38.9], [2.94, 0.52, 38.49], [0.15, 4.78, 38.49], [0.12, 1.98, 36.92], [2.91, 3.32, 36.93], [4.98, 4.05, 36.52], [2.18, 1.26, 36.52], [4.24, 0.52, 36.11], [1.45, 4.78, 36.11], [1.43, 1.98, 34.54], [4.21, 3.32, 34.54], [0.69, 4.05, 34.13], [3.48, 1.26, 34.14], [5.54, 0.52, 33.72], [2.75, 4.78, 33.72], [2.73, 1.98, 32.16], [5.52, 3.32, 32.16], [1.99, 4.05, 31.75], [4.79, 1.26, 31.75], [1.25, 0.53, 31.35], [4.05, 4.78, 31.36], [4.03, 2.0, 29.8], [1.22, 3.31, 29.8], [3.29, 4.05, 29.4], [0.49, 1.26, 29.39], [2.55, 0.55, 28.97], [5.35, 4.76, 28.96], [5.28, 1.98, 27.38], [2.47, 3.32, 27.46], [4.51, 4.04, 27.0], [1.73, 1.26, 27.01], [3.77, 0.49, 26.79], [0.98, 4.79, 26.83]], "relaxed_positions_A": [[1.22, 3.56, 7.32], [4.35, 2.03, 7.32], [2.79, 5.59, 8.26], [5.58, 2.79, 8.31], [4.81, 4.1, 9.26], [0.78, 1.48, 9.25], [3.49, 1.49, 10.42], [2.09, 4.09, 10.42], [5.59, 0.0, 11.4], [2.79, 2.79, 11.4], [1.5, 2.1, 12.39], [4.09, 3.49, 12.39], [4.09, 0.69, 13.57], [1.5, 4.9, 13.57], [0.0, 2.79, 14.56], [2.79, 0.0, 14.56], [2.1, 1.3, 15.55], [3.49, 4.29, 15.55], [0.69, 4.29, 16.72], [4.9, 1.3, 16.72], [2.79, 2.79, 17.71], [0.0, 0.0, 17.71], [4.29, 4.9, 18.71], [1.3, 0.69, 18.71], [1.3, 3.49, 19.88], [4.29, 2.1, 19.88], [2.79, 5.58, 20.88], [5.59, 2.8, 20.86], [4.91, 4.11, 21.85], [0.72, 1.52, 21.85], [3.57, 1.56, 22.97], [2.12, 4.11, 23.12], [5.57, 0.03, 23.98], [2.84, 2.78, 24.05], [1.58, 2.01, 25.04], [4.1, 3.48, 25.1], [4.76, 2.03, 48.75], [1.96, 3.28, 48.75], [3.96, 4.0, 48.4], [1.16, 1.31, 48.4], [3.21, 0.5, 48.26], [0.41, 4.81, 48.26], [0.45, 1.97, 46.5], [3.24, 3.33, 46.5], [5.31, 4.06, 46.09], [2.52, 1.25, 46.09], [4.56, 0.51, 45.71], [1.77, 4.79, 45.71], [1.76, 1.98, 44.15], [4.55, 3.32, 44.15], [1.03, 4.05, 43.74], [3.82, 1.26, 43.74], [0.29, 0.52, 43.33], [3.09, 4.78, 43.33], [3.06, 1.98, 41.76], [0.26, 3.32, 41.77], [2.33, 4.05, 41.36], [5.12, 1.26, 41.36], [1.6, 0.52, 40.95], [4.39, 4.78, 40.95], [4.37, 1.98, 39.38], [1.57, 3.32, 39.38], [3.63, 4.05, 38.97], [0.84, 1.26, 38.97], [2.9, 0.52, 38.56], [0.11, 4.78, 38.56], [0.08, 1.98, 37.0], [2.87, 3.32, 37.0], [4.93, 4.05, 36.59], [2.14, 1.26, 36.59], [4.2, 0.52, 36.18], [1.41, 4.78, 36.18], [1.38, 1.98, 34.61], [4.17, 3.32, 34.62], [0.65, 4.05, 34.21], [3.44, 1.26, 34.21], [5.5, 0.52, 33.8], [2.71, 4.78, 33.8], [2.68, 1.98, 32.23], [5.47, 3.32, 32.23], [1.95, 4.05, 31.82], [4.74, 1.26, 31.82], [1.22, 0.52, 31.41], [4.0, 4.79, 31.43], [4.01, 2.0, 29.84], [1.2, 3.3, 29.87], [3.28, 4.06, 29.45], [0.47, 1.25, 29.46], [2.55, 0.54, 28.99], [5.32, 4.77, 29.04], [5.24, 1.93, 27.42], [2.46, 3.31, 27.54], [4.51, 4.01, 27.05], [1.71, 1.24, 27.09], [3.79, 0.52, 26.61], [0.95, 4.81, 26.91]], "largest_force_eV_per_A": 0.071}, "notes_on_the_results": {"warnings": ["The slab of FeP₂ carries a field, by which its levels are put 0.22 eV lower at the interface than in its middle. The values are less sure for that.", "Alone, the slab of FeP₂ has states deep in its gap, as a face that isn't fully reconstructed does. Its bare levels, the dipole and the work may therefore be far from a real surface's, and so may the line-up where the crystals hardly bond.", "The joined cell has next to no gap in r²SCAN, so the offsets depend on how the states there are filled."]}, "run_times": ["structure search with the learned potential PET-MAD and D3 (96 atoms): 201 s on 16 vCPUs (AMD EPYC).", "r²SCAN+rVV10 potentials and edges of a bulk crystal in our DFT code, 2 runs (6 to 12 atoms): 6 to 7 s each on 16 vCPUs (AMD EPYC).", "HSE06 band edges of a bulk crystal in our DFT code, 2 runs (6 to 12 atoms): 6 to 9 s each on 16 vCPUs (AMD EPYC).", "r²SCAN+rVV10 relaxation of a slab in our DFT code, 3 runs (36 to 96 atoms): 81 to 437 s each on 16 vCPUs (AMD EPYC, Intel Xeon).", "r²SCAN+rVV10 single point of a slab in our DFT code, 3 runs (36 to 96 atoms): 13 to 71 s each on 16 vCPUs (AMD EPYC)."]}